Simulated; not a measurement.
{"property": "binding of a point defect to a dislocation", "host": "Ir", "host_structure": "fcc", "dislocation": "1/2⟨110⟩ edge dislocation", "burgers_vector": "1/2⟨110⟩, 2.71 Å long", "line": "⟨112⟩", "glide_plane": "{111}", "defect": "interstitial F", "series": ["Interstitials at the 1/2⟨110⟩ edge dislocation in Ir, by defect", "Interstitial F at the dislocations of Ir, by dislocation", "Interstitial F at the 1/2⟨110⟩ edge dislocation in fcc elements, by host"], "definition": "The defect's energy in the perfect crystal less that at its best place found at the core, each over the same cell without it, so that a positive value means attraction. The defect is defined by the atoms added and removed, and may take any shape.", "cell": "A periodic cell of 744 atoms, 9.4 Å long along the line, has two straight dislocations of opposite sign. Each lies 24 Å from the nearest other, and the cell was strained to cancel its mean normal stresses across the line, which leaves shear stresses of up to 1.7 GPa. Like dislocations repeat every 42 Å on a glide plane, which makes a split or spread core narrower than a lone one. One dislocation takes the defect.", "method": "Plane-wave PAW DFT in our DFT code, at 0 K, with no vibrations or spin–orbit coupling. Every run has a cutoff of 330 eV (the middle of its fade, and below the program's default for many elements), with our DFT code's larger frozen core for Ir, and Gaussian smearing of 0.25 eV. PBEsol relaxed the structures, at its own lattice. The values in r²SCAN and RPBE are single points on those, scaled to each one's own volume. Each supercell's energy follows our DFT code's search for lower electronic states, magnetic ones included. The reference is a perfect supercell of 288 atoms with the same length along the line. Forces are under 0.02 eV/Å, with the atoms over 11 Å across the line from the defect held, on a 1×1×2 k-mesh that is shifted by a quarter step. Half-shifted meshes of 2×2×7 and 3×3×7 in the two cells, run from the same moments with no new search, change PBEsol's binding by -0.10 eV, which is added to each method's value. They also decide between places within 0.08 eV.", "search": "At the core the learned potential PET-MAD made 72 relaxations, from unlike hollows and other places and from random leaps. DFT relaxed 3 structures: the lowest of those. The perfect crystal was searched likewise, with 1 in DFT.", "known_errors": "This kind of calculation narrowly missed its check against measurements. r²SCAN gave 9 of 13 bindings within a factor of 1.5 (median error 18%), while H in Al, N in Fe, O in Ta and Ag in Al were 36 to 70% too weak. Differences between like cases had 13 of 16 signs right, but a median error of 53%, where 50% was allowed. That covers only the hosts Al, Fe, Ni, Cu, Ag, Ta and W. In a test with embedded-atom potentials, this cell bound a vacancy 16% more strongly in Al and 26% more strongly in Cu than a cell over twice as wide. In 5 DFT repeats, a line at least half as long again changed the binding by 0.015 eV (3%) on average. In 11 random cases, a search twice as wide and from another seed changed none by over 0.03 eV (3%). On nine bindings in Al, Cu, Mo and W, eight of them in smaller cells, r²SCAN in VASP differed by 0.012 eV (2%) on average, and by at most 0.035 eV (9%). On 27 in Al, Nb and Ta it differed by 0.029 eV (4%) on average, and most for Fe, whose moments differed too: by 0.12 eV (14%) in Ta, and by 0.23 eV in Nb, where our DFT code found no binding. In 58 tests of r²SCAN, PBEsol and RPBE on small cells, these settings gave forces within 0.5% of those at 600 eV with the default cores.", "binding_energy_eV": {"PBEsol": 3.79, "r²SCAN": 3.84, "RPBE": 3.65}, "agreement": "All find attraction. They span 0.19 eV, or 5% of their mean size.", "by_place": {"about": "PBEsol's binding at each unlike place that it relaxed, on the relaxations' mesh, plus the finer meshes' change of the best place's binding. So the other rows can be 0.1 eV off.", "columns": ["x from the core's middle (Å)", "y", "the clean site's volume (% over the crystal's)", "nearest atoms", "binding (eV)"], "rows": [[-3.5, 1.5, 5.9, "4 Ir at 1.98–2.34 Å", 3.79], [-3.6, 1.6, 5.4, "4 Ir at 1.99–2.42 Å", 3.63], [-3.0, 1.4, 5.3, "3 Ir at 2.02–2.27 Å", 3.36]]}, "structures_in_PBEsol": {"about": "Of the main states. Atoms are given in Å from the guest, with z along the line, and at the core y normal to {111}. The crystal's nearest neighbours are 2.71 Å apart. An interstitial's clean site is the six nearest atoms of the clean cell. A Löwdin charge depends on its basis, and suits only a comparison of the two places.", "clean_core": {"atoms_unlike_the_crystal's_by_common_neighbour_analysis_in_4.69_ang_of_line": {"hcp": 8, "other": 9}}, "at_the_core": {"ang_from_the_core's_middle": 3.8, "side": "away from the extra half-plane (stretched)", "clean_site's_Voronoi_volume_percent_over_the_crystal's": 5.9, "nearest_atoms": "4 Ir at 1.98–2.34 Å", "host_atoms_that_moved_over_0.3_bonds": 0, "Lowdin_charge_e": -0.46, "moment_added_to_the_cell_muB": 0.0, "atoms": ["F 0.00 0.00 0.00", "Ir -1.70 -0.30 -0.97", "Ir 0.66 2.05 0.11", "Ir 2.27 -0.29 -0.49", "Ir 0.65 -0.29 2.23", "Ir 0.75 -2.52 0.66", "Ir -0.53 -2.51 -1.70", "Ir -1.82 -2.44 0.66", "Ir -1.08 1.90 2.26", "Ir -2.84 -0.14 1.48", "Ir -1.11 1.98 -2.31", "Ir -0.13 -0.30 -3.22", "Ir -2.59 2.03 -0.05", "Ir 1.68 1.70 -2.35", "Ir 2.02 -2.52 -1.75", "Ir 2.03 1.94 2.48", "Ir 3.42 -0.26 1.91", "Ir 3.43 1.94 0.09", "Ir -0.54 -2.52 2.99"]}, "in_the_perfect_crystal": {"nearest_atoms": "4 Ir at 2.00–2.01 Å", "host_atoms_that_moved_over_0.3_bonds": 0, "Lowdin_charge_e": -0.38, "moment_added_to_the_cell_muB": 0.0, "atoms": ["F 0.00 0.00 0.00", "Ir 1.64 -0.66 -0.93", "Ir -1.64 -0.67 -0.93", "Ir 0.00 -0.66 1.89", "Ir 0.00 2.01 0.00", "Ir 0.00 -0.56 -3.09", "Ir 0.00 -2.75 -1.55", "Ir -1.36 1.66 -2.33", "Ir 1.35 1.66 -2.33", "Ir -1.36 -2.75 0.78", "Ir 1.34 1.66 2.34", "Ir 1.36 -2.75 0.79", "Ir 2.70 1.66 -0.01", "Ir -1.35 1.66 2.34", "Ir -2.70 1.66 0.00", "Ir 2.71 -0.56 1.56", "Ir -2.71 -0.56 1.56"]}}, "run_times": ["PBEsol relaxation of the host alone in the dipole's cell, with a search for lower electronic states, in our DFT code (744 atoms): 332 s on one H200.", "a search of a defect's sites and shapes, with the learned potential PET-MAD, 2 runs (288 to 744 atoms): 431 to 522 s each on 16 vCPUs (AMD EPYC, Intel Xeon).", "PBEsol relaxation of the defect in the dipole's cell, with a search for lower electronic states, in our DFT code, 3 runs (745 atoms): 305 to 335 s each on one H200.", "PBEsol single point of the host alone in the dipole's cell, on a finer mesh, in our DFT code (744 atoms): 432 s on one H100.", "PBEsol single point of the defect in the dipole's cell, on a finer mesh, in our DFT code (745 atoms): 332 s on one H200.", "r²SCAN single point of the defect in the dipole's cell, with a search for lower electronic states, in our DFT code (745 atoms): 428 s on one H200.", "r²SCAN single point of the host alone in the dipole's cell, with a search for lower electronic states, in our DFT code (744 atoms): 437 s on one H100.", "RPBE single point of the defect in the dipole's cell, with a search for lower electronic states, in our DFT code (745 atoms): 261 s on one H200.", "RPBE single point of the host alone in the dipole's cell, with a search for lower electronic states, in our DFT code (744 atoms): 259 s on one H100.", "PBEsol relaxation of the host alone in the perfect supercell, with a search for lower electronic states, in our DFT code (288 atoms): 1,248 s on 16 vCPUs (AMD EPYC).", "PBEsol relaxation of the defect in the perfect supercell, with a search for lower electronic states, in our DFT code (289 atoms): 1,217 s on 16 vCPUs (AMD EPYC).", "PBEsol single point of the host alone in the perfect supercell, on a finer mesh, in our DFT code (288 atoms): 49 s on one H200.", "PBEsol single point of the defect in the perfect supercell, on a finer mesh, in our DFT code (289 atoms): 62 s on one H200.", "r²SCAN single point of the defect in the perfect supercell, with a search for lower electronic states, in our DFT code (289 atoms): 1,822 s on 16 vCPUs (AMD EPYC).", "r²SCAN single point of the host alone in the perfect supercell, with a search for lower electronic states, in our DFT code (288 atoms): 2,017 s on 16 vCPUs (AMD EPYC).", "RPBE single point of the defect in the perfect supercell, with a search for lower electronic states, in our DFT code (289 atoms): 1,302 s on 16 vCPUs (AMD EPYC).", "RPBE single point of the host alone in the perfect supercell, with a search for lower electronic states, in our DFT code (288 atoms): 1,355 s on 16 vCPUs (AMD EPYC)."]}